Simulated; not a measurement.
{"property": "local vibrational modes of a defect", "host": "zinc-blende InP", "formula": "InP", "defect": "C on a site of P paired with P on a site of In", "symbol": "C_P–P_In", "charge": "-1", "space_group_of_the_host": "F-43m", "series": ["Local modes of C on a site of P paired with another defect, in zinc-blende InP", "Local modes of C_P–P_In in zinc-blende InP, by charge", "Local modes of C_P–P_In(-1) across hosts"], "method": "Every value is calculated by DFT, and not measured, in the plane-wave PAW program VASP 6.6.1, and is in the meta-GGA r²SCAN unless it's under another method's name. The cell has 64 sites, on the lattice of r²SCAN in our DFT code, with a shifted 2×2×2 k-mesh, a cutoff of 500 eV and the PAW files C_GW_new, In_d and P_GW. Its charge has a uniform background, and its forces no correction for that. Each run began with a rough one in PBEsol, from neutral atoms, whose mismatch in charge can set off a BRMIX warning there. The form and spin that it starts from were the lowest at this charge in HSE06, in a search of many sites, shapes and spins in our DFT code, on an earlier build, in which this charge is stable for some Fermi levels. That leaves out states whose carrier spreads into the host's bands. Such a search misses a lower form in about 4% of cases. r²SCAN relaxed that start, and moved each light atom (C#2 and P#1) by ±0.02 Å along three axes. The other force constants began as the perfect supercell's in r²SCAN, with guessed springs for new bonds. Those that a local mode needs were then calculated, by further moves along it, until at least 95% of it lay along calculated moves. That analysis is by our own code. To compare methods, r²SCAN, the screened hybrid HSE06 and the GGAs PBEsol and RPBE were each set to relax the defect in a cell of 64 sites with one k-point, and to move it there along the highest of those modes, up to three (only the highest of a degenerate set), allowing for a small change in their shape. All keep that one lattice. Each method's own would change its values. There is no dispersion term, spin–orbit coupling, temperature or zero-point expansion of the lattice.", "lab_check": "For modes of heavier atoms, r²SCAN passed a check against 45 measured lines in semiconductors, with none in an oxide. It found no mode for one. Its harmonic values of the rest were 2.0% off on average and 9% at worst, and its changes between defects in one host were 8% off, with the right sign in 269 of the 270 that were over 3%. HSE06 was about 2% off, and PBEsol and RPBE 3 to 4% too low. Over both H and heavier atoms, 45 isotope shifts were 4.6% off. Most of the measured lines were read in abstracts, reviews and tables, and no mode in a gap of the host's bands was among them.", "known_error": "No larger cell was tried in this host. In silicon, a cell of this size with this k-mesh mostly gave wavenumbers up to 3% lower than one of 216 sites, and another structure for H beside Pt or Ag. Harder PAW files at 950 eV changed 115 defects' modes by 0.5% on average and 7% at most. Moving every atom changed three defects' by at most 0.2%. A mode near a band's edge can count as local in one cell and not in another, and one can be missed if it's weakly localised, above all in a gap, or if it lies mostly on a displaced neighbour. Under 1,000 cm⁻¹ HSE06's values, which come from its forces, are now and then rough. ", "definitions": "A local mode here lies outside the perfect crystal's phonon bands (over 1% above their top, or in a gap and 2.5% clear of them), and has at least 30% of its kinetic energy on the light atoms and their neighbours. The defect's other atoms may have modes of their own, which are given apart, and only where they were calculated and lie over 2% above the bands. The point group is that of the atoms within about 3 Å of the defect, to 0.05 Å. Modes that it makes degenerate are given as one, at their mean, since the cell's shape and its k-points can split them, and can lower the point group too. Wavenumbers are harmonic unless they're called anharmonic, and are for each element's commonest isotope. Whether a mode shows in infrared absorption or Raman scattering isn't calculated. A light atom's force constants and own wavenumbers are with every other atom held, along its three principal axes, and aren't lines of a spectrum. Its quartiles are those of the wavenumbers among which its kinetic energy along that axis is shared once all atoms move. Inside the host's bands these are rough, since they rest mostly on the perfect crystal's force constants, and are no sharp lines. A small v is a vacancy.", "notes": ["In the search this charge was stable over less than 0.15 eV of Fermi levels in HSE06 and not stable in r²SCAN, so it may not occur in equilibrium."], "structure_in_r²SCAN": {"shape": "One P lies 0.74 Å from a 4-fold site of In, with 1 C at 1.74 Å, 3 P at 2.69 Å and 3 In at 3.37 Å. One C lies on a 4-fold site of P, with 1 P at 1.74 Å and 3 In at 2.34 Å. Those two atoms are 1.74 Å apart.", "point_group": "C3v", "atoms_Å": {"P#1": "0.000 0.000 0.000", "C#2": "-1.005 1.004 -1.003", "In#3": "-2.374 -0.303 -2.373", "In#4": "0.303 2.375 -2.373", "In#5": "-2.375 2.374 0.304", "P#6": "-0.972 -1.772 1.774", "P#7": "1.773 0.973 1.774", "P#8": "1.774 -1.775 -0.973", "In#9": "3.320 -3.322 0.386", "In#10": "3.321 -0.386 3.321", "In#11": "0.386 -3.320 3.322", "In#12": "3.338 2.492 0.458", "In#13": "-2.492 -3.337 0.457", "In#14": "-2.492 -0.456 3.338", "In#15": "0.456 2.492 3.338"}, "largest_force_left_eV/Å": 0.005}, "electrons_in_r²SCAN": {"net_spin_μB": 0, "least_gap_within_one_spin_at_the_k_point_eV": 0.9, "energies_of_other_net_spins_above_it_unrelaxed_with_64_sites_and_one_k_point_eV": {"2 μB": 0.91}}, "top_of_the_host's_phonon_bands_in_r²SCAN": "341 cm⁻¹, from the force constants of a perfect cell of 216 sites. Those lack the long-range field of the longest longitudinal optical waves, which may lie higher, or in a gap. Without that field a gap among the optical bands can also close, and a mode in it then isn't listed.", "local_modes": [{"r²SCAN_wavenumber_cm⁻¹": 762, "degeneracy": 1, "lies": "123% above the host's phonon bands", "motion": "It mainly stretches P#1–C#2.", "shares_of_its_kinetic_energy": {"C#2": 0.79, "P#1": 0.2}, "moves_for_a_longest_of_1": {"P#1": "0.18 -0.18 0.18", "C#2": "-0.58 0.58 -0.58"}, "changes_of_bonds_with_those_moves": {"P#1–C#2": 1.32, "C#2–In#5": -0.35, "C#2–In#3": -0.35, "C#2–In#4": -0.35, "P#1–P#6": -0.16, "P#1–P#7": -0.16, "P#1–P#8": -0.16}, "direction_of_C#2's_move": "0° from a ⟨111⟩ direction", "isotopes_in_r²SCAN": [{"change": "¹³C in place of ¹²C at C#2", "wavenumber_cm⁻¹": 738, "shift_cm⁻¹": -23.6}], "by_method_with_64_sites_and_one_k_point_cm⁻¹": {"r²SCAN": 794, "HSE06": 804, "PBEsol": 699, "RPBE": 717}, "methods'_range_as_%_of_their_mean": 13.9}, {"r²SCAN_wavenumber_cm⁻¹": 416, "degeneracy": 2, "split_in_this_cell_into_cm⁻¹": [416, 416], "lies": "22% above the host's phonon bands", "shares_of_its_kinetic_energy": {"C#2": 0.84, "P#1": 0.08}, "isotopes_in_r²SCAN": [{"change": "¹³C in place of ¹²C at C#2", "wavenumber_cm⁻¹": 402, "shift_cm⁻¹": -13.7}], "by_method_with_64_sites_and_one_k_point_cm⁻¹": {"r²SCAN": 410, "HSE06": 412, "PBEsol": 411, "RPBE": 423}, "methods'_range_as_%_of_their_mean": 3.2}, {"r²SCAN_wavenumber_cm⁻¹": 253, "degeneracy": 2, "split_in_this_cell_into_cm⁻¹": [253, 252], "lies": "in the gap between the host's phonon bands, from 179 to 295 cm⁻¹", "shares_of_its_kinetic_energy": {"P#1": 0.61, "C#2": 0.08, "P#6": 0.06, "P#7": 0.05, "P#8": 0.05}, "isotopes_in_r²SCAN": [{"change": "¹³C in place of ¹²C at C#2", "wavenumber_cm⁻¹": 252, "shift_cm⁻¹": -0.9}], "by_method_with_64_sites_and_one_k_point_cm⁻¹": {"r²SCAN": 254, "HSE06": 257, "PBEsol": 241, "RPBE": 251}, "methods'_range_as_%_of_their_mean": 6.1}, {"r²SCAN_wavenumber_cm⁻¹": 222, "degeneracy": 1, "lies": "in the gap between the host's phonon bands, from 179 to 295 cm⁻¹", "shares_of_its_kinetic_energy": {"P#1": 0.26, "P#6": 0.16, "P#7": 0.15, "P#8": 0.15, "C#2": 0.05, "In#5": 0.03, "In#3": 0.03, "In#4": 0.03}, "moves_for_a_longest_of_1": {"P#1": "-0.60 0.57 -0.56", "C#2": "-0.42 0.42 -0.42", "In#3": "0.12 0.04 0.11", "In#4": "-0.04 -0.12 0.12", "In#5": "0.12 -0.12 -0.04", "P#6": "-0.44 -0.47 0.47", "P#7": "0.45 0.43 0.45", "P#8": "0.45 -0.46 -0.41", "In#9": "-0.05 0.05 -0.03", "In#10": "-0.04 0.03 -0.05", "In#11": "-0.03 0.04 -0.05", "In#12": "-0.08 -0.07 0.01", "In#13": "0.07 0.09 0.02", "In#14": "0.07 -0.02 -0.08", "In#15": "0.01 -0.06 -0.08"}, "changes_of_bonds_with_those_moves": {"P#1–C#2": -0.27, "C#2–In#5": -0.42, "C#2–In#3": -0.42, "C#2–In#4": -0.42, "P#1–P#6": 1.31, "P#1–P#7": 1.31, "P#1–P#8": 1.32}, "direction_of_P#1's_move": "1° from a ⟨111⟩ direction", "isotopes_in_r²SCAN": [{"change": "¹³C in place of ¹²C at C#2", "wavenumber_cm⁻¹": 222, "shift_cm⁻¹": -0.4}]}, {"r²SCAN_wavenumber_cm⁻¹": 215, "degeneracy": 1, "lies": "in the gap between the host's phonon bands, from 179 to 295 cm⁻¹", "shares_of_its_kinetic_energy": {"P#1": 0.31, "P#6": 0.1, "C#2": 0.09, "P#8": 0.09, "P#7": 0.09, "In#4": 0.04, "In#3": 0.04, "In#5": 0.04, "In#11": 0.02, "In#9": 0.02, "In#10": 0.02}, "moves_for_a_longest_of_1": {"P#1": "0.56 -0.58 0.58", "C#2": "0.51 -0.51 0.51", "In#3": "-0.13 -0.05 -0.13", "In#4": "0.04 0.13 -0.13", "In#5": "-0.13 0.13 0.04", "P#6": "-0.24 -0.35 0.36", "P#7": "0.34 0.23 0.35", "P#8": "0.35 -0.35 -0.22", "In#9": "-0.09 0.09 -0.04", "In#10": "-0.09 0.04 -0.10", "In#11": "-0.04 0.09 -0.10", "In#12": "-0.08 -0.06 0.05", "In#13": "0.07 0.08 0.05", "In#14": "0.06 -0.05 -0.08", "In#15": "0.04 -0.06 -0.08"}, "changes_of_bonds_with_those_moves": {"P#1–C#2": 0.12, "C#2–In#5": 0.49, "C#2–In#3": 0.49, "C#2–In#4": 0.49}, "direction_of_P#1's_move": "1° from a ⟨111⟩ direction", "isotopes_in_r²SCAN": [{"change": "¹³C in place of ¹²C at C#2", "wavenumber_cm⁻¹": 214, "shift_cm⁻¹": -0.9}]}, {"r²SCAN_wavenumber_cm⁻¹": 188, "degeneracy": 2, "split_in_this_cell_into_cm⁻¹": [188, 188], "lies": "in the gap between the host's phonon bands, from 179 to 295 cm⁻¹", "motion": "It's mostly a motion of other atoms, with under a tenth of its kinetic energy on C#2 and P#1.", "shares_of_its_kinetic_energy": {"P#8": 0.14, "P#7": 0.13, "P#6": 0.13, "P#1": 0.07, "In#9": 0.07, "In#11": 0.06, "In#10": 0.06, "In#15": 0.04, "In#12": 0.04, "In#13": 0.04, "In#14": 0.04}}], "light_atoms_in_r²SCAN": [{"atom": "C#2", "neighbours_Å": {"P#1": 1.74, "In#5": 2.337, "In#3": 2.337, "In#4": 2.337}, "principal_axes": [{"axis": "-0.58 0.58 -0.58", "force_constant_eV/Å²": 20.6, "own_wavenumber_cm⁻¹": 684, "quartiles_cm⁻¹": [760, 760, 760]}, {"axis": "0.04 0.72 0.69", "force_constant_eV/Å²": 6.79, "own_wavenumber_cm⁻¹": 392, "quartiles_cm⁻¹": [420, 420, 420]}, {"axis": "0.82 0.38 -0.44", "force_constant_eV/Å²": 6.77, "own_wavenumber_cm⁻¹": 392, "quartiles_cm⁻¹": [420, 420, 420]}]}, {"atom": "P#1", "neighbours_Å": {"C#2": 1.74, "P#6": 2.689, "P#7": 2.691, "P#8": 2.692}, "principal_axes": [{"axis": "-0.58 0.58 -0.58", "force_constant_eV/Å²": 17.0, "own_wavenumber_cm⁻¹": 386, "quartiles_cm⁻¹": [220, 220, 220]}, {"axis": "-0.27 0.53 0.80", "force_constant_eV/Å²": 7.94, "own_wavenumber_cm⁻¹": 264, "quartiles_cm⁻¹": [250, 250, 250]}, {"axis": "0.77 0.62 -0.15", "force_constant_eV/Å²": 7.93, "own_wavenumber_cm⁻¹": 264, "quartiles_cm⁻¹": [250, 250, 250]}]}], "bonds_by_method_with_64_sites_and_one_k_point_Å": {"P#1–C#2": {"r²SCAN": 1.73, "HSE06": 1.728, "PBEsol": 1.773, "RPBE": 1.768}}, "host_crystal": {"primitive_cell_Å": ["2.9534 -2.9534 0.0000", "-2.9534 0.0000 -2.9533", "2.9534 2.9534 0.0000"], "supercell_matrices": {"64 sites": [[-2, -4, -2], [-2, 0, 2], [-2, 0, -2]]}}, "run_times": ["r²SCAN relaxation, force constants and local modes, in VASP, in the small cell, on a 2×2×2 k-mesh (64 atoms): 8,402 s on 32 vCPUs (Intel Xeon).", "r²SCAN relaxation and displacements, in VASP, in the small cell (64 atoms): 1,251 s on 16 vCPUs (Intel Xeon).", "HSE06 relaxation and displacements, in VASP, in the small cell (64 atoms): 2,098 s on 32 vCPUs (Intel Xeon).", "PBEsol relaxation and displacements, in VASP, in the small cell (64 atoms): 669 s on 16 vCPUs (Intel Xeon).", "RPBE relaxation and displacements, in VASP, in the small cell (64 atoms): 534 s on 16 vCPUs (Intel Xeon).", "r²SCAN single point at another spin, in VASP, in the small cell (64 atoms): 296 s on 16 vCPUs (AMD EPYC)."]}